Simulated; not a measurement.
{"material": "I-42d CuAlS₂(110) on Fd-3m Lu₂Sn₂O₇(110)", "family": "junctions of semiconductors and insulators", "design": {"substrate": "Lu2Sn2O7", "film": "CuAlS2", "fit": 1}, "method": "One abrupt interface between two stoichiometric slabs in vacuum, at 0 K, with the film strained to the substrate. Each crystal was relaxed beforehand in r²SCAN+rVV10 in VASP. The learned potential PET-MAD ranked its faces and endings, and with D3 chose the arrangement, and but for a ferromagnet set the film's thinning and inner displacements and each slab's far face, which DFT holds as they are. r²SCAN+rVV10 in our DFT code (PAW, 480 eV, dipole correction) relaxed up to 6 Å on each side of the interface, and the same atoms of each slab alone, for up to three pairs of endings. The values are those of the pair with the highest work of separation less what its two cuts cost in the potential. Band edges are those of the unstrained bulk crystals in HSE06, plus any spin–orbit shift from r²SCAN in VASP, lined up by the atoms' potentials in each slab's middle, and followed to the interface along any field there.", "check_against_measurements": {"summary": "The valence offsets were compared with published measurements on 103 pairs, whatever face was measured, and the conduction offsets on 40, many of them derived from measured gaps. They were 0.91 and 0.93 eV off (root mean square). Half of the valence offsets were within 0.38 eV, but 19 missed by over 1 eV, and the worst by 3.9 eV. Sorted afterwards, those with a face that is said to be made neutral by a partly filled plane, or with a warning of a field, did no better than predicting no change, and those with a gap of over 6 eV were about 1.2 eV off. The work and the dipole are unchecked. About a fifth of the library was added after this comparison: most of its magnets, ordered alloys and semimetals, every crystal of over 24 atoms, and those with Pr, Nd or a noble gas.", "properties": {"valence offset": {"bar": "missed, with a mean error in a change of 0.92 eV, against a bar of 0.35 and 1.76 for predicting no change", "least_change_taken_as_resolved": "0.95 eV"}, "conduction offset": {"bar": "missed, with a mean error in a change of 0.70 eV, against a bar of 0.35 and 1.42 for predicting no change", "least_change_taken_as_resolved": "0.95 eV"}}}, "warnings": ["The 4f electrons of Lu are held in the core, as for a trivalent atom.", "Nothing tests whether the two crystals would react, or whether this interface could be grown. Other faces, endings or oxygen contents can give very different values."], "caution": "Some of these results are doubtful; see the notes after them.", "substrate": {"formula": "Lu2Sn2O7", "space_group": "Fd-3m", "lattice_lengths_A": [10.24, 10.24, 10.24], "face": "(110)", "cells_in_the_ending": 1, "outer_planes_before_relaxing": "LuSnO₂, O₂ at 0.5 Å, Lu₂Sn₂O₆ at 2.0 Å", "hse06_gap_eV": 4.45, "spin_orbit_coupling_included": true, "bare_ionisation_energy_eV": 7.24, "bare_electron_affinity_eV": 2.79}, "film": {"formula": "CuAlS2", "space_group": "I-42d", "lattice_lengths_A": [5.277, 5.277, 10.446], "face": "(110)", "cells_in_the_ending": 1, "outer_planes_before_relaxing": "CuAlS₂, CuAlS₂ at 1.9 Å", "hse06_gap_eV": 3.14, "spin_orbit_coupling_included": true, "bare_ionisation_energy_eV": 6.36, "bare_electron_affinity_eV": 3.23}, "fit": "2 cells of CuAlS₂(110) on 1 of Lu₂Sn₂O₇(110), with [1-10] along [1-10], in 74.1 Å² and 190 atoms; the film is strained by −2.0% and −3.0% in the plane and +2.1% along its normal", "values": {"valence_offset_eV": 2.5, "conduction_offset_eV": 1.18, "work_of_separation_J_per_m2": 1.12, "shortest_distance_across_A": 1.77, "interface_dipole_eV": 1.62, "alignment": "staggered (type II), with the lower conduction edge in Lu₂Sn₂O₇ and the higher valence edge in CuAlS₂"}, "standard_errors": {}, "definitions": {"valence_offset_eV": "The film's valence edge less the substrate's.", "conduction_offset_eV": "The film's conduction edge less the substrate's.", "work_of_separation_J_per_m2": "The energy to part the interface into two relaxed slabs, with the film still strained.", "shortest_distance_across_A": "The shortest distance between an atom of the substrate and one of the film.", "interface_dipole_eV": "How far joining raises the film's levels against the substrate's, from where a common vacuum level puts them."}, "search": ["the learned potential PET-MAD, with D3's dispersion, relaxed 32 placings, and has a work of separation of 1.15 J/m² for this one", "Lu₂Sn₂O₇ ends, before relaxing and in one cell of its face, in LuSnO₂, O₂ at 0.5 Å, Lu₂Sn₂O₆ at 2.0 Å", "CuAlS₂ ends, before relaxing and in one cell of its face, in CuAlS₂, CuAlS₂ at 1.9 Å"], "other_endings": [], "bonding": "shortest distance across 1.77 Å (Al–O, the film's atom first); contacts within 1.17 times their covalent radii and 0.7 Å of both atoms' shortest: Al–O 2.7 per nm² at 1.77–1.82 Å, S–Sn 1.3 per nm² at 2.44 Å, S–Lu 1.3 per nm² at 2.64 Å", "structure": {"cell_A": [[7.241, 0.0, 0.0], [0.0, 10.24, 0.0], [0.0, 0.0, 51.2]], "symbols": "O O Lu Sn O O Lu Lu Sn Sn O O O O O O O O O O Lu Lu Sn Sn O O O O Lu Lu Sn Sn O O O O O O O O O O Lu Lu Sn Sn O O O O Lu Lu Sn Sn O O O O O O O O O O Lu Lu Sn Sn O O O O Lu Lu Sn Sn O O O O O O O O O O Lu Lu Sn Sn O O O O Lu Lu Sn Sn O O O O O O O O Lu Sn O O S Cu Al S S Cu Al S S Cu Al S S Cu Al S S Cu Al S S Cu Al S S Cu Al S S Cu Al S S Cu Al S S Cu Al S S Cu Al S S Cu Al S S Cu Al S S Cu Al S S Cu Al S S Cu Al S S Cu Al S S Cu Al S S Cu Al S S Cu Al S", "substrate_atoms": 110, "positions_from_the_learned_potential_A": [[5.52, 7.59, 6.76], [1.72, 7.59, 6.76], [3.62, 8.93, 7.06], [7.24, 8.69, 6.95], [1.47, 10.15, 7.09], [5.76, 10.15, 7.09], [1.82, 6.45, 8.76], [5.42, 6.45, 8.76], [1.73, 1.21, 8.62], [5.51, 1.21, 8.62], [3.62, 7.94, 8.85], [7.24, 5.31, 8.82], [7.24, 2.2, 8.55], [3.62, 0.84, 8.1], [7.24, 8.06, 8.82], [3.62, 5.1, 8.61], [1.66, 0.01, 10.25], [2.06, 2.61, 10.07], [5.17, 2.61, 10.07], [5.58, 0.01, 10.25], [7.24, 3.9, 10.37], [3.62, 8.85, 10.76], [0.0, 9.01, 10.57], [3.62, 3.92, 10.29], [5.68, 7.73, 10.88], [5.18, 5.11, 10.81], [2.05, 5.11, 10.81], [1.56, 7.73, 10.88], [5.41, 1.36, 12.32], [1.83, 1.36, 12.32], [5.45, 6.37, 12.36], [1.79, 6.37, 12.36], [7.24, 2.58, 12.29], [3.62, 0.04, 12.4], [3.62, 7.31, 12.39], [7.24, 5.46, 12.38], [3.62, 2.96, 12.25], [0.0, 9.95, 12.34], [5.19, 5.12, 13.92], [5.67, 7.68, 13.92], [1.57, 7.68, 13.92], [2.05, 5.12, 13.92], [3.62, 8.96, 14.16], [0.0, 3.84, 14.16], [3.62, 3.84, 14.16], [0.0, 8.96, 14.16], [2.05, 2.56, 14.4], [1.57, 0.0, 14.4], [5.67, 10.24, 14.4], [5.19, 2.56, 14.4], [1.81, 6.4, 15.97], [5.43, 6.4, 15.97], [1.81, 1.28, 15.97], [5.43, 1.28, 15.97], [3.62, 7.68, 15.97], [0.0, 5.12, 15.97], [0.0, 2.22, 15.97], [3.62, 0.34, 15.97], [0.0, 8.02, 15.97], [3.62, 4.78, 15.97], [1.57, 0.0, 17.54], [2.05, 2.56, 17.54], [5.19, 2.56, 17.54], [5.67, 0.0, 17.54], [0.0, 3.84, 17.78], [3.62, 8.96, 17.78], [0.0, 8.96, 17.78], [3.62, 3.84, 17.78], [5.67, 7.68, 18.02], [5.19, 5.12, 18.02], [2.05, 5.12, 18.02], [1.57, 7.68, 18.02], [5.43, 1.33, 19.54], [1.84, 1.33, 19.58], [5.45, 6.38, 19.58], [1.79, 6.38, 19.56], [0.01, 2.56, 19.63], [3.64, 0.03, 19.57], [3.62, 7.31, 19.59], [7.24, 5.45, 19.59], [3.63, 2.94, 19.68], [7.19, 9.9, 19.65], [5.18, 5.1, 21.11], [5.69, 7.69, 21.14], [1.53, 7.67, 21.12], [2.05, 5.09, 21.12], [3.62, 8.84, 21.22], [7.23, 3.9, 21.5], [3.62, 3.89, 21.58], [0.0, 8.97, 21.45], [2.07, 2.58, 21.82], [1.68, 10.21, 21.65], [5.61, 10.18, 21.86], [5.2, 2.6, 21.84], [1.82, 6.36, 23.07], [5.4, 6.41, 23.16], [1.73, 1.18, 23.24], [5.51, 1.3, 23.32], [3.56, 7.85, 23.1], [7.22, 5.29, 23.09], [0.04, 2.2, 23.42], [3.63, 0.8, 23.77], [0.03, 8.05, 23.27], [3.61, 5.04, 23.28], [1.5, 9.99, 24.65], [5.78, 0.35, 25.12], [3.55, 8.96, 24.87], [0.03, 8.66, 25.18], [5.45, 7.68, 25.21], [1.76, 7.37, 25.41], [1.9, 2.2, 44.44], [7.2, 8.3, 43.45], [3.81, 8.2, 43.51], [1.88, 7.27, 44.04], [7.21, 4.83, 42.15], [1.82, 1.28, 42.37], [1.81, 6.09, 42.15], [3.7, 4.88, 42.06], [1.84, 7.34, 40.25], [3.66, 8.69, 40.25], [0.07, 8.69, 40.24], [1.88, 2.24, 40.24], [3.68, 4.8, 38.37], [1.85, 6.15, 38.33], [1.86, 1.0, 38.34], [0.04, 4.79, 38.31], [1.85, 2.23, 36.46], [0.04, 8.71, 36.44], [3.67, 8.68, 36.43], [1.87, 7.37, 36.41], [0.06, 4.8, 34.56], [1.85, 1.03, 34.52], [1.86, 6.12, 34.53], [3.66, 4.79, 34.51], [1.85, 7.35, 32.65], [3.66, 8.71, 32.63], [0.05, 8.68, 32.62], [1.87, 2.25, 32.6], [3.71, 4.73, 30.72], [1.87, 6.05, 30.78], [1.86, 1.08, 30.68], [0.02, 4.74, 30.67], [1.9, 2.48, 28.9], [0.1, 8.41, 29.31], [3.68, 8.55, 29.05], [1.93, 7.22, 28.83], [0.04, 4.92, 26.75], [5.38, 6.21, 26.78], [1.92, 6.16, 26.74], [3.65, 4.84, 26.56], [5.52, 7.32, 44.44], [3.58, 3.18, 43.45], [0.19, 3.08, 43.51], [5.51, 2.15, 44.04], [3.59, 9.95, 42.15], [5.44, 6.4, 42.37], [5.43, 0.97, 42.15], [0.08, 10.0, 42.06], [5.47, 2.22, 40.25], [0.04, 3.57, 40.25], [3.69, 3.57, 40.24], [5.5, 7.36, 40.24], [0.06, 9.92, 38.37], [5.47, 1.03, 38.33], [5.48, 6.12, 38.34], [3.66, 9.91, 38.31], [5.47, 7.35, 36.46], [3.66, 3.59, 36.44], [0.05, 3.56, 36.43], [5.49, 2.25, 36.41], [3.68, 9.92, 34.56], [5.47, 6.15, 34.52], [5.48, 1.0, 34.53], [0.04, 9.91, 34.51], [5.47, 2.23, 32.65], [0.04, 3.59, 32.63], [3.67, 3.56, 32.62], [5.49, 7.37, 32.6], [0.02, 10.02, 30.83], [5.45, 1.17, 30.53], [5.49, 6.07, 30.75], [3.67, 9.99, 30.77], [5.47, 7.26, 28.87], [3.75, 3.83, 28.55], [0.03, 3.73, 28.62], [5.52, 2.31, 28.53], [3.68, 9.96, 27.3], [1.76, 0.77, 27.58], [5.63, 0.74, 26.87], [0.08, 9.66, 27.42]], "relaxed_positions_A": [[5.52, 7.59, 6.76], [1.72, 7.59, 6.76], [3.62, 8.93, 7.06], [7.24, 8.69, 6.95], [1.47, 10.15, 7.09], [5.76, 10.15, 7.09], [1.82, 6.45, 8.76], [5.42, 6.45, 8.76], [1.73, 1.21, 8.62], [5.51, 1.21, 8.62], [3.62, 7.94, 8.85], [7.24, 5.31, 8.82], [7.24, 2.2, 8.55], [3.62, 0.84, 8.1], [7.24, 8.06, 8.82], [3.62, 5.1, 8.61], [1.66, 0.01, 10.25], [2.06, 2.61, 10.07], [5.17, 2.61, 10.07], [5.58, 0.01, 10.25], [7.24, 3.9, 10.37], [3.62, 8.85, 10.76], [0.0, 9.01, 10.57], [3.62, 3.92, 10.29], [5.68, 7.73, 10.88], [5.18, 5.11, 10.81], [2.05, 5.11, 10.81], [1.56, 7.73, 10.88], [5.41, 1.36, 12.32], [1.83, 1.36, 12.32], [5.45, 6.37, 12.36], [1.79, 6.37, 12.36], [7.24, 2.58, 12.29], [3.62, 0.04, 12.4], [3.62, 7.31, 12.39], [7.24, 5.46, 12.38], [3.62, 2.96, 12.25], [0.0, 9.95, 12.34], [5.19, 5.12, 13.92], [5.67, 7.68, 13.92], [1.57, 7.68, 13.92], [2.05, 5.12, 13.92], [3.62, 8.96, 14.16], [0.0, 3.84, 14.16], [3.62, 3.84, 14.16], [0.0, 8.96, 14.16], [2.05, 2.56, 14.4], [1.57, 0.0, 14.4], [5.67, 10.24, 14.4], [5.19, 2.56, 14.4], [1.81, 6.4, 15.97], [5.43, 6.4, 15.97], [1.81, 1.28, 15.97], [5.43, 1.28, 15.97], [3.62, 7.68, 15.97], [0.0, 5.12, 15.97], [0.0, 2.22, 15.97], [3.62, 0.34, 15.97], [0.0, 8.02, 15.97], [3.62, 4.78, 15.97], [1.57, 0.0, 17.54], [2.05, 2.56, 17.54], [5.19, 2.56, 17.54], [5.67, 0.0, 17.54], [0.0, 3.84, 17.78], [3.62, 8.96, 17.78], [0.0, 8.96, 17.78], [3.62, 3.84, 17.78], [5.67, 7.68, 18.02], [5.19, 5.12, 18.02], [2.05, 5.12, 18.02], [1.57, 7.68, 18.02], [5.43, 1.33, 19.53], [1.85, 1.36, 19.61], [5.45, 6.39, 19.58], [1.79, 6.37, 19.56], [0.01, 2.56, 19.6], [3.65, 0.04, 19.53], [3.62, 7.33, 19.56], [7.23, 5.45, 19.52], [3.63, 2.92, 19.65], [7.16, 9.92, 19.62], [5.19, 5.08, 21.07], [5.66, 7.69, 21.14], [1.52, 7.68, 21.06], [2.01, 5.08, 21.1], [3.61, 8.85, 21.2], [7.2, 3.88, 21.5], [3.62, 3.91, 21.56], [-0.0, 8.98, 21.43], [2.1, 2.56, 21.75], [1.69, 10.22, 21.57], [5.61, 10.19, 21.82], [5.18, 2.61, 21.8], [1.78, 6.38, 23.02], [5.36, 6.46, 23.13], [1.75, 1.18, 23.19], [5.5, 1.31, 23.3], [3.48, 7.83, 23.0], [7.17, 5.32, 23.01], [0.05, 2.2, 23.21], [3.63, 0.67, 23.68], [0.11, 8.03, 23.21], [3.61, 5.1, 23.21], [1.46, 10.0, 24.56], [5.88, 0.57, 25.11], [3.44, 8.89, 24.8], [-0.02, 8.68, 25.12], [5.38, 7.84, 24.94], [1.75, 7.35, 25.34], [1.93, 2.19, 44.46], [7.23, 8.29, 43.47], [3.84, 8.18, 43.52], [1.91, 7.26, 44.05], [7.24, 4.82, 42.17], [1.85, 1.27, 42.38], [1.84, 6.08, 42.17], [3.73, 4.86, 42.07], [1.87, 7.32, 40.27], [3.69, 8.68, 40.26], [0.1, 8.67, 40.25], [1.91, 2.23, 40.25], [3.71, 4.79, 38.38], [1.88, 6.13, 38.34], [1.89, 0.98, 38.36], [0.07, 4.78, 38.33], [1.88, 2.22, 36.47], [0.07, 8.69, 36.45], [3.7, 8.66, 36.45], [1.9, 7.35, 36.42], [0.09, 4.79, 34.57], [1.88, 1.01, 34.53], [1.89, 6.1, 34.55], [3.69, 4.78, 34.52], [1.88, 7.34, 32.66], [3.69, 8.69, 32.65], [0.08, 8.66, 32.64], [1.9, 2.23, 32.61], [3.73, 4.71, 30.71], [1.89, 6.05, 30.77], [1.9, 1.06, 30.71], [0.06, 4.73, 30.67], [1.94, 2.42, 28.88], [0.18, 8.43, 29.26], [3.69, 8.56, 29.01], [1.97, 7.18, 28.77], [0.07, 4.84, 26.73], [5.34, 5.8, 27.29], [1.92, 6.14, 26.7], [3.61, 4.76, 26.44], [5.55, 7.31, 44.46], [3.61, 3.17, 43.47], [0.22, 3.06, 43.52], [5.53, 2.14, 44.05], [3.62, 9.94, 42.17], [5.47, 6.39, 42.38], [5.46, 0.96, 42.17], [0.11, 9.98, 42.07], [5.5, 2.2, 40.27], [0.07, 3.56, 40.26], [3.72, 3.55, 40.25], [5.53, 7.35, 40.25], [0.09, 9.91, 38.38], [5.5, 1.01, 38.34], [5.51, 6.1, 38.36], [3.69, 9.9, 38.33], [5.5, 7.34, 36.47], [3.69, 3.57, 36.45], [0.08, 3.54, 36.45], [5.52, 2.23, 36.42], [3.71, 9.91, 34.57], [5.5, 6.13, 34.53], [5.51, 0.98, 34.55], [0.07, 9.9, 34.52], [5.5, 2.22, 32.66], [0.07, 3.57, 32.65], [3.7, 3.54, 32.64], [5.52, 7.35, 32.61], [0.07, 10.0, 30.82], [5.48, 1.13, 30.58], [5.51, 6.03, 30.79], [3.69, 9.96, 30.76], [5.51, 7.28, 28.94], [3.78, 3.81, 28.5], [0.07, 3.68, 28.65], [5.54, 2.28, 28.57], [3.72, 9.92, 27.21], [1.78, 0.72, 27.53], [5.66, 0.79, 26.86], [0.08, 9.64, 27.35]], "largest_force_eV_per_A": 0.058}, "notes_on_the_results": {"known_limit": "An outer plane is only partly filled on Lu₂Sn₂O₇(110) (which keeps LuSnO₂ of a plane of Lu₂Sn₂O₄). Such a face's bare levels may be far from a real surface's, and so may the line-up where the crystals hardly bond. The comparison with measurements didn't count these among its partly filled polar planes. Where our DFT code holds a lanthanide's 4f shell in the core, it uses pslibrary's PAW files with an added f projector. That projector was set by agreement with VASP, so a repeat in VASP isn't wholly independent. Our DFT code often warns that a k-mesh, which is shifted off Γ, lacks the crystal's symmetry. For 107 bulk crystals with that warning, the HSE06 gaps were within 0.1 eV of VASP's. Its effect on the slabs is untested."}, "run_times": ["structure search with the learned potential PET-MAD and D3 (190 atoms): 434 s on 16 vCPUs (AMD EPYC).", "r²SCAN+rVV10 potentials and edges of a bulk crystal in our DFT code (22 atoms): 13 s on 16 vCPUs (Intel Xeon).", "HSE06 band edges of a bulk crystal in our DFT code (22 atoms): 126 s on 60 vCPUs (AMD EPYC).", "r²SCAN+rVV10 potentials and edges of a bulk crystal in our DFT code (8 atoms): 6 s on 16 vCPUs (AMD EPYC).", "HSE06 band edges of a bulk crystal in our DFT code (8 atoms): 15 s on 16 vCPUs (AMD EPYC).", "r²SCAN+rVV10 relaxation of a slab in our DFT code, 3 runs (110 to 190 atoms): 334 to 9,085 s each on 16 vCPUs (AMD EPYC, Intel Xeon).", "r²SCAN+rVV10 single point of a slab in our DFT code, 2 runs (110 to 190 atoms): 121 to 1,630 s each on 16 vCPUs (AMD EPYC).", "r²SCAN+rVV10 relaxation of a slab in our DFT code (80 atoms): 61 s on 16 vCPUs (Intel Xeon).", "r²SCAN+rVV10 single point of a slab in our DFT code (80 atoms): 25 s on 16 vCPUs (AMD EPYC)."]}